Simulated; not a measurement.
{"formula": "La4As3Se", "space_group": "P2/c", "property": "Bader charges", "method": {"name": "r²SCAN+rVV10, with Bader's analysis of the density", "program": "our DFT code", "known_error": "In our tests on over 100 crystals, our DFT code's and VASP's mean charges of an element differed by 0.01 e in the median, and by about 0.3 e at most, in perchlorates, where our DFT code's match a calculation with all the electrons."}, "notes": ["A Bader charge is not an oxidation state: in a salt it's usually smaller, and in an alloy it also counts how the atoms share the space.", "Our own script averages the atoms' charges, and gives any maximum of the density on a bond between two like atoms of a non-metal or metalloid to those atoms.", "Electrons between the atoms, as in an electride, count as an atom's unless the density has a maximum there."], "values": {"mean_charges_e": {"La": 1.65, "As": -1.73, "Se": -1.4}, "mean_basin_volumes_Å3": {"La": 23.1, "As": 35.4, "Se": 34.1}}, "structure": {"cell": {"a": 7.529, "b": 8.702, "c": 7.536, "beta": 109.46}, "sites": [["La", "4g", 0.2438, 0.1286, 0.0007], ["La", "4g", 0.248, 0.3784, 0.497], ["As", "2e", 0, 0.1237, 0.25], ["As", "2e", 0, 0.6264, 0.25], ["As", "2f", 0.5, 0.3735, 0.25], ["Se", "2f", 0.5, 0.8761, 0.25]], "relaxed_in": "r²SCAN+rVV10", "starting_structure": "a guess, made by putting other elements into another crystal's structure, and relaxing or resizing it with learned potentials"}, "ground_state": {"method": "r²SCAN+rVV10", "program": "our DFT code", "energy_above_hull_meV_per_atom": 0, "magnetic_order": "none"}, "run_times": {"this_property": ["Our DFT code, r²SCAN+rVV10 single point with Bader charges (16 atoms, 192 k-points): 35 s on 16 vCPUs (AMD EPYC)."]}}